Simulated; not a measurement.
{"material": "amorphous Si₆₁La₂₂Y₁₇ oxynitride with 37% N", "family": "silicate, aluminate and oxynitride glasses", "design": {"Al": 0, "Mg": 0, "Sr": 0, "La": 22, "Y": 17, "Sc": 0, "Ta": 0, "Ti": 0, "nitrogen": 37}, "nominal_atomic_percent": {"Si": 24.18, "La": 8.72, "Y": 6.74, "O": 38.03, "N": 22.34}, "method": "One small cell of this glass, which a learned potential quenched from the melt. r²SCAN in the DFT code relaxed the atoms without spin, in a cell whose volume the potential had set, and HSE06 was run on the result. A gap lies between a cell's highest filled and lowest empty levels at Γ, so tail and defect states count. The formation energy is from the elements' crystals and O₂ and N₂ molecules, with no correction. The quench is many orders of magnitude faster than any real melt's, and the glass has no hydrogen or pores, so a deposited film may be denser or lighter. This composition may crystallise, unmix or lose nitrogen when it is really melted.", "check_against_measurements": "None of these values has been checked against measurements.", "atoms_in_the_cell": {"La": 7, "N": 18, "O": 29, "Si": 19, "Y": 5}, "shows_crystalline_order": false, "formation_energy_ev_per_atom": -2.499, "r2scan_gap_ev": 3.385, "hse06_gap_ev": 4.373, "relaxation": {"converged": true, "steps": 8, "energy_change_ev": -0.134, "largest_force_left_ev_per_angstrom": 0.022}, "structure_from_the_learned_potential": {"cubic_cell_side_angstrom": 10.191, "positions_angstrom": {"La": [[9.196, 1.73, 1.764], [4.59, 3.03, 0.025], [8.999, 0.493, 5.405], [9.053, 3.241, 8.711], [2.597, 6.435, 8.163], [3.15, 0.206, 2.924], [4.114, 6.825, 1.515]], "N": [[1.555, 0.53, 5.128], [6.08, 5.267, 0.625], [7.127, 5.813, 5.144], [5.046, 1.902, 7.919], [5.1, 6.999, 6.71], [9.761, 5.751, 6.136], [9.858, 8.328, 0.908], [6.993, 7.519, 8.957], [5.921, 3.406, 3.002], [0.308, 3.06, 5.827], [8.262, 7.331, 2.894], [3.692, 6.535, 4.179], [9.953, 1.275, 9.64], [1.085, 5.499, 3.407], [5.222, 4.154, 6.098], [7.57, 9.682, 1.091], [1.246, 7.795, 5.352], [6.326, 1.278, 5.412]], "O": [[6.057, 8.129, 4.422], [2.149, 5.264, 5.895], [8.295, 4.557, 2.357], [5.003, 0.668, 0.455], [2.618, 1.741, 9.577], [9.195, 9.95, 3.192], [3.203, 4.386, 1.948], [4.963, 8.843, 1.96], [8.186, 2.253, 3.935], [6.808, 5.073, 7.993], [2.243, 8.46, 2.152], [7.8, 0.944, 7.656], [5.708, 9.572, 7.565], [4.322, 7.934, 9.126], [3.739, 4.235, 8.353], [0.879, 4.536, 8.146], [1.385, 1.076, 1.657], [0.549, 3.762, 1.512], [2.14, 2.893, 3.747], [3.094, 2.642, 6.098], [7.311, 2.873, 0.619], [5.939, 0.795, 2.88], [3.674, 9.014, 5.028], [1.857, 6.876, 0.186], [9.904, 8.251, 7.615], [8.624, 5.391, 9.832], [8.565, 8.149, 5.444], [1.842, 9.56, 9.978], [2.538, 9.145, 7.328]], "Si": [[6.884, 4.097, 1.68], [5.632, 7.967, 8.094], [1.698, 4.116, 2.579], [1.323, 0.989, 0.016], [2.165, 9.242, 5.778], [4.656, 7.647, 5.093], [1.979, 6.382, 4.583], [6.134, 5.497, 6.491], [7.093, 5.889, 9.464], [9.884, 7.43, 6.219], [5.983, 10.041, 1.511], [7.494, 7.31, 4.405], [1.718, 2.219, 5.297], [0.722, 4.591, 6.539], [6.515, 1.982, 3.896], [6.232, 0.992, 7.053], [1.344, 8.332, 0.799], [8.674, 8.798, 2.122], [4.291, 3.239, 7.142]], "Y": [[4.194, 4.211, 4.195], [8.79, 4.458, 4.493], [8.644, 9.267, 9.186], [3.789, 0.01, 8.771], [9.733, 6.005, 1.495]]}}, "structure_relaxed_by_dft": {"cubic_cell_side_angstrom": 10.191, "positions_angstrom": {"La": [[9.213, 1.698, 1.791], [4.541, 3.054, 0.054], [8.956, 0.44, 5.411], [9.033, 3.228, 8.741], [2.598, 6.5, 8.122], [3.181, 0.178, 2.92], [4.15, 6.829, 1.499]], "N": [[1.571, 0.535, 5.163], [6.065, 5.245, 0.61], [7.124, 5.795, 5.113], [5.044, 1.909, 7.916], [5.118, 6.996, 6.716], [9.738, 5.766, 6.172], [9.861, 8.319, 0.922], [6.998, 7.521, 8.97], [5.902, 3.372, 2.982], [0.316, 3.088, 5.828], [8.209, 7.317, 2.849], [3.687, 6.523, 4.182], [9.941, 1.248, 9.667], [1.068, 5.5, 3.414], [5.227, 4.162, 6.104], [7.586, 9.707, 1.079], [1.243, 7.787, 5.365], [6.392, 1.289, 5.442]], "O": [[6.039, 8.123, 4.415], [2.142, 5.272, 5.906], [8.273, 4.555, 2.378], [5.001, 0.71, 0.498], [2.58, 1.738, 9.496], [9.196, 9.915, 3.198], [3.186, 4.387, 1.94], [4.974, 8.864, 1.943], [8.203, 2.267, 3.944], [6.827, 5.072, 7.985], [2.246, 8.468, 2.136], [7.784, 0.895, 7.682], [5.692, 9.569, 7.581], [4.327, 7.923, 9.135], [3.754, 4.259, 8.36], [0.874, 4.52, 8.156], [1.453, 1.082, 1.628], [0.531, 3.75, 1.546], [2.147, 2.891, 3.754], [3.11, 2.684, 6.085], [7.356, 2.878, 0.607], [6.022, 0.768, 2.909], [3.68, 9.011, 5.05], [1.858, 6.885, 0.176], [9.86, 8.383, 7.519], [8.618, 5.393, 9.832], [8.541, 8.136, 5.389], [1.829, 9.549, 9.954], [2.545, 9.094, 7.341]], "Si": [[6.881, 4.08, 1.671], [5.641, 7.966, 8.101], [1.694, 4.126, 2.584], [1.327, 0.978, 10.184], [2.167, 9.234, 5.791], [4.647, 7.634, 5.103], [1.975, 6.38, 4.586], [6.153, 5.498, 6.485], [7.092, 5.884, 9.458], [9.858, 7.447, 6.194], [6.007, 10.067, 1.515], [7.467, 7.292, 4.372], [1.715, 2.231, 5.314], [0.712, 4.612, 6.555], [6.539, 1.983, 3.905], [6.224, 0.98, 7.077], [1.342, 8.334, 0.787], [8.66, 8.784, 2.104], [4.296, 3.257, 7.159]], "Y": [[4.182, 4.182, 4.218], [8.832, 4.457, 4.492], [8.652, 9.319, 9.178], [3.786, 0.009, 8.783], [9.702, 5.984, 1.491]]}}, "run_times": ["a learned potential's quench at 7 K/ps in LAMMPS, 4 melts to a run, 4 runs (399 to 401 atoms): 3,710 to 4,178 s each on 4 vCPUs (AMD EPYC).", "a learned potential's quench of 6 small cells in LAMMPS (81 atoms): 201 s on 4 vCPUs (AMD EPYC).", "r²SCAN relaxation, 6 runs (78 to 83 atoms): 38 to 90 s each on 16 vCPUs (Intel Xeon).", "r²SCAN single point, 6 runs (78 to 83 atoms): 6 to 16 s each on 16 vCPUs (AMD EPYC, Intel Xeon).", "HSE06 single point, 6 runs (78 to 83 atoms): 20 to 38 s each on 16 vCPUs (Intel Xeon)."]}